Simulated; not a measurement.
{"material": "Pbcn CaB₂O₄(101) on Fm-3m SrSe(100)", "family": "junctions of semiconductors and insulators", "design": {"substrate": "SrSe", "film": "CaB2O4", "fit": 1}, "method": "One abrupt interface between two stoichiometric slabs in vacuum, at 0 K, with the film strained to the substrate. Indices are on the axes of each space group's standard setting. Each crystal was relaxed beforehand in r²SCAN+rVV10 in VASP. The learned potential PET-MAD ranked its faces and endings, and with D3 chose the arrangement, and but for magnetic metals and some other magnets set the film's thinning and inner displacements and each slab's far face, which DFT holds as they are. r²SCAN+rVV10 in our DFT code (PAW, 480 eV, dipole correction) relaxed up to 6 Å on each side of the interface, and the same atoms of each slab alone, for up to three pairs of endings. The values are those of the pair with the highest work of separation less the cost of its two cuts, which is the potential's less what the bare slabs gain in DFT. Band edges are those of the unstrained bulk crystals in HSE06, plus any spin–orbit shift from r²SCAN in VASP, lined up by the atoms' potentials in each slab's middle, and followed to the interface along any field there.", "check_against_measurements": {"summary": "The valence offsets were compared with published measurements on 103 pairs, whatever face was measured, and the conduction offsets on 40, many of them derived from measured gaps. They were 0.91 and 0.93 eV off (root mean square). Half of the valence offsets were within 0.38 eV, but 19 missed by over 1 eV, and the worst by 3.9 eV. Sorted afterwards, those with a face that is said to be made neutral by a partly filled plane, or with a warning of a field, did no better than predicting no change, and those with a gap of over 6 eV were about 1.2 eV off. The work and the dipole are unchecked. About a fifth of the library was added after this comparison: most of its magnets, ordered alloys and semimetals, every crystal of over 24 atoms, and those with Pr, Nd or a noble gas.", "properties": {"valence offset": {"bar": "missed, with a mean error in a change of 0.92 eV, against a bar of 0.35 and 1.76 for predicting no change", "least_change_taken_as_resolved": "0.95 eV"}, "conduction offset": {"bar": "missed, with a mean error in a change of 0.70 eV, against a bar of 0.35 and 1.42 for predicting no change", "least_change_taken_as_resolved": "0.95 eV"}}}, "known_limit": "Our DFT code often warns that a k-mesh, which is shifted off Γ, lacks the crystal's symmetry. For 107 bulk crystals with that warning, the HSE06 gaps were within 0.1 eV of VASP's. Its effect on the slabs is untested.", "warnings": ["Only those faces of CaB₂O₄ that have small cells were tried, so it may have one of lower energy.", "Nothing tests how far the two crystals would react in time, or whether this interface could be grown. Other faces, endings or oxygen contents can give very different values."], "caution": "Some of these results are doubtful; see the notes after them.", "substrate": {"formula": "SrSe", "space_group": "Fm-3m", "lattice_lengths_A": [6.251, 6.251, 6.251], "face": "(100)", "cells_in_the_ending": 1, "outer_planes_before_relaxing": "SrSe, SrSe at 3.1 Å", "on_the_relaxed_bare_face": "each element's outermost atom lies at a depth of 0.0 Å for Se and 0.1 Å for Sr", "hse06_gap_eV": 2.94, "r2scan_rvv10_gap_without_spin_orbit_coupling_eV": 2.6, "spin_orbit_coupling_included": true, "bare_ionisation_energy_eV": 4.91, "bare_electron_affinity_eV": 1.97}, "film": {"formula": "CaB2O4", "space_group": "Pbcn", "lattice_lengths_A": [11.622, 4.276, 6.104], "face": "(101)", "cells_in_the_ending": 1, "outer_planes_before_relaxing": "O, BO at 0.4 Å, BO₂ at 0.9 Å, Ca₂ at 1.4 Å (the cut goes through a plane of BO₂, and leaves it partly filled, with BO)", "on_the_relaxed_bare_face": "each element's outermost atom lies at a depth of 0.0 Å for O, 0.3 Å for B and 1.4 Å for Ca", "note": "The lattice lengths are the unstrained crystal's, and the bare levels the strained film's.", "hse06_gap_eV": 7.22, "r2scan_rvv10_gap_without_spin_orbit_coupling_eV": 5.96, "spin_orbit_coupling_included": false, "bare_ionisation_energy_eV": 8.28, "bare_electron_affinity_eV": 1.06}, "fit": "1 cell of CaB₂O₄(101) on 3 of SrSe(100), with [010] along [011], in 58.6 Å² and 134 atoms; the film is strained by +3.4% and +1.0% in the plane and −1.3% along its normal", "values": {"valence_offset_eV": -3.47, "conduction_offset_eV": 0.81, "work_of_separation_J_per_m2": 0.59, "shortest_distance_across_A": 2.57, "interface_dipole_eV": -0.1, "alignment": "straddling (type I), with the lower conduction edge in SrSe and the higher valence edge in SrSe"}, "standard_errors": {}, "definitions": {"valence_offset_eV": "The film's valence edge less the substrate's.", "conduction_offset_eV": "The film's conduction edge less the substrate's.", "work_of_separation_J_per_m2": "The energy to part the interface into two relaxed slabs, with the film still strained.", "shortest_distance_across_A": "The shortest distance between an atom of the substrate and one of the film.", "interface_dipole_eV": "How far joining raises the film's levels against the substrate's, from where a common vacuum level puts them."}, "search": ["the learned potential PET-MAD, with D3's dispersion, relaxed 32 placings, and has a work of separation of 0.65 J/m² for this one", "SrSe ends, before relaxing and in one cell of its face, in SrSe, SrSe at 3.1 Å", "CaB₂O₄ ends, before relaxing and in one cell of its face, in O, BO at 0.4 Å, BO₂ at 0.9 Å, Ca₂ at 1.4 Å (the cut goes through a plane of BO₂, and leaves it partly filled, with BO)"], "other_endings": [], "bonding": "shortest distance across 2.57 Å (O–Sr, the film's atom first); contacts within 1.17 times their covalent radii and 0.7 Å of both atoms' shortest: O–Sr 6.8 per nm² at 2.57–3.04 Å, Ca–Se 1.7 per nm² at 3.04 Å, B–Sr 1.7 per nm² at 3.13 Å", "structure": {"cell_A": [[4.42, 0.0, 0.0], [0.0, 13.261, 0.0], [0.0, 0.0, 50.4]], "symbols": "Sr Se Sr Se Sr Se Sr Se Sr Se Sr Se Sr Se Sr Se Sr Se Sr Se Sr Se Sr Se Sr Se Sr Se Sr Se Sr Se Sr Se Sr Se O O B O O B Ca Ca B O O B O O O O B O O B Ca Ca B O O B O O O O B O O B Ca Ca B O O B O O O O B O O B Ca Ca B O O B O O O O B O O B Ca Ca B O O B O O O O B O O B Ca Ca B O O B O O O O B O O B Ca Ca B O O B O O", "substrate_atoms": 36, "positions_from_the_learned_potential_A": [[2.21, 2.21, 7.29], [0.0, 0.0, 7.2], [0.0, 0.0, 10.32], [2.21, 2.21, 10.35], [2.21, 2.21, 13.46], [0.0, 0.0, 13.46], [0.0, 0.0, 16.59], [2.21, 2.21, 16.59], [2.22, 2.18, 19.67], [0.01, 0.01, 19.66], [0.03, 0.18, 22.85], [2.23, 2.25, 22.71], [2.21, 6.63, 7.29], [0.0, 4.42, 7.2], [0.0, 4.43, 10.32], [2.21, 6.63, 10.35], [2.21, 6.63, 13.46], [0.0, 4.42, 13.46], [0.0, 4.42, 16.59], [2.21, 6.63, 16.59], [2.21, 6.64, 19.77], [0.0, 4.42, 19.61], [0.0, 4.29, 22.62], [2.2, 6.34, 22.85], [2.21, 11.05, 7.29], [0.0, 8.84, 7.2], [0.0, 8.85, 10.32], [2.21, 11.05, 10.35], [2.21, 11.05, 13.46], [0.0, 8.84, 13.46], [0.0, 8.84, 16.59], [2.21, 11.05, 16.59], [2.21, 11.07, 19.79], [4.41, 8.84, 19.8], [4.3, 8.79, 23.1], [2.23, 11.28, 22.84], [2.32, 8.77, 42.92], [0.55, 7.22, 43.2], [1.9, 7.53, 42.99], [2.75, 6.4, 42.79], [0.21, 2.91, 42.18], [4.14, 6.42, 42.48], [2.13, 4.19, 41.87], [2.37, 10.5, 41.67], [4.22, 1.85, 41.54], [0.12, 5.57, 41.51], [2.81, 1.7, 41.32], [2.0, 0.61, 41.05], [0.6, 0.82, 40.98], [0.05, 10.35, 40.67], [2.44, 12.63, 40.81], [1.81, 9.01, 39.99], [0.42, 9.19, 40.11], [4.02, 8.16, 39.68], [2.12, 4.27, 39.6], [2.63, 8.0, 39.5], [0.14, 5.62, 39.27], [4.33, 12.32, 39.31], [2.56, 3.27, 38.85], [2.21, 6.92, 38.86], [3.95, 3.19, 38.62], [0.34, 2.11, 38.27], [1.74, 2.33, 38.22], [2.34, 11.88, 37.99], [4.33, 0.9, 37.93], [0.51, 10.46, 37.61], [1.92, 10.69, 37.57], [2.72, 9.63, 37.16], [0.14, 5.79, 36.95], [4.13, 9.52, 36.97], [2.14, 7.15, 36.59], [2.36, 0.52, 36.59], [4.13, 4.78, 36.21], [0.14, 8.52, 36.22], [2.72, 4.68, 36.02], [1.91, 3.61, 35.61], [0.51, 3.84, 35.57], [4.38, 0.06, 35.29], [2.34, 2.42, 35.22], [1.79, 11.9, 34.94], [0.38, 12.13, 34.9], [4.0, 11.06, 34.48], [2.16, 7.23, 34.28], [2.6, 10.95, 34.3], [0.16, 8.59, 33.92], [4.35, 1.96, 33.92], [2.59, 6.22, 33.54], [2.16, 9.94, 33.56], [4.0, 6.11, 33.35], [0.38, 5.05, 32.94], [1.79, 5.28, 32.9], [2.34, 1.49, 32.62], [4.37, 3.85, 32.56], [0.51, 0.07, 32.28], [1.92, 0.3, 32.24], [2.72, 12.49, 31.83], [0.14, 8.66, 31.62], [4.13, 12.39, 31.63], [2.14, 10.02, 31.26], [2.36, 3.39, 31.25], [4.13, 7.65, 30.88], [0.14, 11.38, 30.89], [2.72, 7.54, 30.69], [1.91, 6.48, 30.28], [0.51, 6.71, 30.24], [4.32, 3.05, 29.84], [2.33, 5.31, 29.8], [1.75, 1.62, 29.62], [0.35, 1.84, 29.55], [3.96, 0.75, 29.23], [2.17, 10.19, 28.97], [2.57, 0.67, 29.01], [0.2, 11.6, 28.68], [4.3, 4.89, 28.51], [2.6, 9.14, 28.29], [2.13, 12.93, 28.26], [3.99, 8.98, 28.12], [0.38, 7.98, 27.61], [1.78, 8.16, 27.71], [2.45, 4.51, 26.91], [0.0, 6.85, 26.99], [0.62, 3.04, 26.69], [2.02, 3.28, 26.65], [2.84, 2.17, 26.42], [0.1, 11.94, 26.41], [4.22, 2.07, 26.09], [2.15, 13.08, 26.0], [2.31, 6.61, 25.96], [4.07, 10.8, 25.92], [0.18, 1.07, 25.31], [2.66, 10.63, 25.97], [1.88, 9.67, 25.34], [0.46, 9.8, 25.4], [2.35, 8.56, 24.81]], "relaxed_positions_A": [[2.21, 2.21, 7.29], [0.0, 0.0, 7.2], [0.0, 0.0, 10.32], [2.21, 2.21, 10.35], [2.21, 2.21, 13.46], [0.0, 0.0, 13.46], [0.0, 0.0, 16.59], [2.21, 2.21, 16.59], [2.21, 2.18, 19.66], [0.0, 0.0, 19.68], [0.02, 0.15, 22.8], [2.23, 2.22, 22.77], [2.21, 6.63, 7.29], [0.0, 4.42, 7.2], [0.0, 4.43, 10.32], [2.21, 6.63, 10.35], [2.21, 6.63, 13.46], [0.0, 4.42, 13.46], [0.0, 4.42, 16.59], [2.21, 6.63, 16.59], [2.2, 6.63, 19.73], [-0.0, 4.41, 19.63], [-0.0, 4.27, 22.62], [2.19, 6.31, 22.86], [2.21, 11.05, 7.29], [0.0, 8.84, 7.2], [0.0, 8.85, 10.32], [2.21, 11.05, 10.35], [2.21, 11.05, 13.46], [0.0, 8.84, 13.46], [0.0, 8.84, 16.59], [2.21, 11.05, 16.59], [2.2, 11.05, 19.77], [4.41, 8.82, 19.83], [4.31, 8.78, 23.06], [2.22, 11.28, 22.87], [2.35, 8.81, 42.86], [0.58, 7.25, 43.14], [1.93, 7.56, 42.93], [2.78, 6.43, 42.73], [0.24, 2.94, 42.12], [4.16, 6.45, 42.42], [2.15, 4.23, 41.81], [2.39, 10.53, 41.61], [4.24, 1.88, 41.48], [0.14, 5.6, 41.45], [2.83, 1.74, 41.26], [2.02, 0.64, 40.99], [0.63, 0.86, 40.92], [0.07, 10.38, 40.61], [2.46, 12.66, 40.75], [1.84, 9.05, 39.93], [0.44, 9.22, 40.06], [4.05, 8.2, 39.62], [2.15, 4.3, 39.54], [2.66, 8.03, 39.44], [0.17, 5.65, 39.21], [4.36, 12.36, 39.25], [2.58, 3.31, 38.79], [2.24, 6.96, 38.81], [3.98, 3.22, 38.56], [0.37, 2.14, 38.21], [1.77, 2.36, 38.16], [2.36, 11.91, 37.93], [4.35, 0.94, 37.87], [0.54, 10.5, 37.55], [1.94, 10.72, 37.51], [2.75, 9.66, 37.1], [0.16, 5.83, 36.89], [4.15, 9.55, 36.91], [2.16, 7.18, 36.53], [2.38, 0.56, 36.53], [4.15, 4.82, 36.15], [0.17, 8.55, 36.16], [2.75, 4.71, 35.96], [1.94, 3.65, 35.55], [0.54, 3.87, 35.51], [4.4, 0.09, 35.23], [2.37, 2.45, 35.16], [1.81, 11.93, 34.88], [0.41, 12.16, 34.84], [4.02, 11.1, 34.43], [2.18, 7.26, 34.23], [2.62, 10.99, 34.24], [0.18, 8.62, 33.86], [4.38, 1.99, 33.86], [2.62, 6.25, 33.48], [2.19, 9.98, 33.5], [4.02, 6.14, 33.29], [0.41, 5.08, 32.88], [1.81, 5.31, 32.84], [2.37, 1.52, 32.56], [4.4, 3.89, 32.5], [0.54, 0.1, 32.22], [1.94, 0.33, 32.18], [2.75, 12.53, 31.77], [0.16, 8.69, 31.56], [4.15, 12.42, 31.58], [2.16, 10.05, 31.2], [2.38, 3.42, 31.2], [4.15, 7.68, 30.82], [0.17, 11.42, 30.83], [2.75, 7.58, 30.63], [1.94, 6.51, 30.22], [0.54, 6.74, 30.18], [4.35, 3.07, 29.81], [2.36, 5.33, 29.78], [1.78, 1.64, 29.57], [0.37, 1.86, 29.51], [3.99, 0.76, 29.19], [2.17, 10.19, 28.93], [2.59, 0.68, 28.96], [0.23, 11.61, 28.59], [4.3, 4.9, 28.42], [2.6, 9.15, 28.25], [2.16, 12.94, 28.21], [4.0, 8.99, 28.1], [0.39, 7.99, 27.57], [1.79, 8.16, 27.67], [2.41, 4.54, 26.93], [-0.0, 6.85, 26.97], [0.58, 3.07, 26.7], [1.98, 3.3, 26.66], [2.8, 2.19, 26.44], [0.13, 11.93, 26.36], [4.18, 2.09, 26.11], [2.16, 13.1, 25.91], [2.31, 6.61, 25.88], [4.08, 10.8, 25.86], [0.15, 1.08, 25.35], [2.68, 10.64, 25.94], [1.9, 9.69, 25.29], [0.48, 9.79, 25.36], [2.38, 8.57, 24.79]], "largest_force_eV_per_A": 0.06}, "notes_on_the_results": {"warnings": ["CaB₂O₄'s bare levels, and so the dipole, are those of its partly filled plane, and may be far from a real surface's. So may the line-up, where the crystals hardly bond."]}, "run_times": ["structure search with the learned potential PET-MAD and D3 (134 atoms): 860 s on 16 vCPUs (AMD EPYC).", "r²SCAN+rVV10 potentials and edges of a bulk crystal in our DFT code, 2 runs (2 to 28 atoms): 7 to 9 s each on 16 vCPUs (AMD EPYC, Intel Xeon).", "HSE06 band edges of a bulk crystal in our DFT code (2 atoms): 6 s on 16 vCPUs (AMD EPYC).", "HSE06 band edges of a bulk crystal in our DFT code (28 atoms): 10 s on 60 vCPUs (AMD EPYC).", "r²SCAN+rVV10 relaxation of a slab in our DFT code, 3 runs (36 to 134 atoms): 26 to 554 s each on 16 vCPUs (AMD EPYC).", "r²SCAN+rVV10 single point of a slab in our DFT code, 3 runs (36 to 134 atoms): 32 to 143 s each on 16 vCPUs (AMD EPYC)."]}